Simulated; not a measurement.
{"property": "cleavage with guests", "host": "NiAl", "host_structure": "B2", "plane": "(1 1 0)", "guest": "Hf on Ni sites", "coverage": "2.16 per nm², which is 1 in 4 of the plane's own cells", "series": ["The cleavage of B2 NiAl on (1 1 0), with guests on Ni sites, 1 in 4 cells", "The cleavage of B2 NiAl on (1 1 0), with Hf on Ni sites"], "definition": "The guests lie in an ordered sheet at the cut. The work of separation is the energy to part the crystal at a cut, per unit area, and so is the sum of the two new faces' energies. The rigid one moves the two sides apart with no atom relaxed, and the traction is its slope with the opening. The relaxed work's change for each guest is the guest's energy on the new face less that in the crystal, which is the segregation energy in Rice and Wang's theory of embrittlement. A negative one weakens the crystal. The number of guests is fixed, as in a fast fracture, and every cell is neutral. The relaxed work takes them from their lowest form in the crystal to their lowest on a face, and the rigid one parts the crystal as it has relaxed around them. The rigid values are those of one cut. The cut one layer further along, or one that leaves the guests on the other half, can be weaker. Other defects of the same atoms in the crystal, such as an interstitial guest beside a vacancy, weren't searched, and may be lower. The z axis is the plane's normal, so a slab's upper face is (1 1 0).", "method": "r²SCAN in VASP 6.6.1 (a patched build), on 56 sites that are 14.2 Å thick, in a cell of 7.01 × 7.01 Å at 71°, with about 12.5 Å of vacuum once they're apart. The learned potential PET-MAD ranked the plane's cuts, of which r²SCAN's lowest was taken, and searched the clean faces for a reconstruction in this cell. It then relaxed the guest from the faces' outermost Ni sites, and from each sort of Ni site in the crystal, in 22 relaxations. r²SCAN relaxed the lowest forms, and every value and structure here is DFT's. In the crystal the plane's lattice and the cell's lean were held, and its height relaxed on the coarser mesh, so the traction at no opening isn't quite zero. Moments were tried with the guest in the crystal and on a face. In the guest's relaxations, the host's own atoms were given moments only on a face whose clean form has some. Proposed forms in which a layer peels off were left out, since in a metastable crystal they begin another phase. So were clean faces on which the search's heat or hard shakes had put an atom on another element's site, or sunk one metal below another, which takes diffusion. The slab's middle, with 8 of its atoms, was held as in the crystal. The rest was relaxed on 15 k-points, and the energy is on 36 k-points, with Methfessel–Paxton smearing of 0.2 eV and, where its faces differ, a dipole correction. A relaxation had that only if the slab has a gap and its two vacuum levels differ by over 1 eV. The closed cell has the same points in the plane, and its cut was opened by lengthening its third vector, with fewer points along that as it opens, which can move the curve's tail by up to 3% of the work. All values are from plane waves to 600 eV and the PAW datasets Ni_sv_GW, Al and Hf_sv_GW. Stresses were corrected for the basis's Pulay stress. Moments, parallel on each face, were tried on any d elements among the atoms that lose bonds. A magnetic state is given if it's over 4 meV lower, so where moments are just setting in, a traction can be too high by a few per cent of the peak. PBEsol, RPBE and r²SCAN+rVV10 repeated the key energies, and the traction at r²SCAN's peak, as single points on its structures, strained to their own lattices, but for r²SCAN+rVV10, which is on r²SCAN's. The other functionals had the starting moments of r²SCAN's magnetic states, and tried no others. Bader's charges are from critic2. Neighbours are listed out to 3.02 Å, or to 1.22 times the nearest one's distance if that is more, and gaps are those on the k-mesh. There is no spin–orbit coupling, zero-point motion or temperature.", "known_errors": "Values of this sort haven't been checked against measurements. In a few tests, a finer k-mesh, a thicker slab or single points in a second code, our DFT code, moved a guest's change in the relaxed work by about 0.01 eV, or under 1% of its cell's work. A harder search of 9 random cases moved none by over 0.01 eV. Those forms are included, but a face, or a guest on a site, may have a lower one too. The changes in the rigid work and the traction depend far more on the guest's form, and on how it lies to the cut: with N in AlN, two equally low forms give the first as 0.0 and −1.0 eV. ", "change_in_the_relaxed_work_eV_per_guest": {"r2SCAN": -1.73, "PBEsol": -1.61, "RPBE": -1.44, "r2SCAN+rVV10": -1.73}, "agreement_on_that_change": "The methods agree on the sign. They span 0.29 eV, or 18% of their mean size.", "change_in_the_relaxed_work_percent": {"r2SCAN": -16.8, "PBEsol": -15.3, "RPBE": -16.7, "r2SCAN+rVV10": -14.9}, "change_in_the_rigid_work_eV_per_guest": {"r2SCAN": -0.84, "PBEsol": -0.76, "RPBE": -0.71, "r2SCAN+rVV10": -0.84}, "change_in_the_peak_traction_percent": {"r2SCAN": -6.7, "PBEsol": -5.7, "RPBE": -5.8, "r2SCAN+rVV10": -6.2}, "agreement_on_the_traction's_change": "The methods agree on the sign. They span 1 percentage points, or 16% of their mean size.", "relaxed_work_of_separation_J_per_m2": {"with_guests": {"r2SCAN": 2.96, "PBEsol": 3.07, "RPBE": 2.4, "r2SCAN+rVV10": 3.43}, "clean": {"r2SCAN": 3.55, "PBEsol": 3.62, "RPBE": 2.88, "r2SCAN+rVV10": 4.03}}, "peak_traction_GPa": {"with_guests": {"r2SCAN": 26.1, "PBEsol": 25.5, "RPBE": 21.5, "r2SCAN+rVV10": 27.2}, "clean": {"r2SCAN": 28.0, "PBEsol": 27.0, "RPBE": 22.9, "r2SCAN+rVV10": 29.0}}, "cut": {"bonds_broken_in_the_cell": "16 Ni–Al of 2.48 Å, 8 Ni–Ni of 2.86 Å, 8 Al–Al of 2.86 Å", "outermost_atoms": "4 Ni + 4 Al on both faces", "gap_between_its_atomic_planes_ang": 2.02}, "perfect_crystal_r2SCAN": {"space_group": "Pm-3m (221)", "conventional_cell_to_which_the_indices_refer": {"a_ang": 2.86}, "atoms": [{"element": "Ni", "neighbours_ang": "8 Al at 2.477, 6 Ni at 2.860", "bader_charge_e": -1.86}, {"element": "Al", "neighbours_ang": "8 Ni at 2.477, 6 Al at 2.860", "bader_charge_e": 1.86}]}, "guest_in_the_crystal_r2SCAN": {"distance_from_the_cut's_middle_ang": 1.04, "neighbours_ang": "2 Ni at 2.650, 4 Al at 2.691, 4 Al at 2.711, 4 Ni at 2.830", "bader_charge_e": 0.97, "expansion_along_the_normal_on_the_coarser_mesh_ang": 0.19, "that_on_the_finer_mesh_estimated_from_its_remaining_stress_ang": 0.23, "starts_on_the_coarser_mesh": [{"start": "one of the search's", "ended": "as the one given"}], "structure": {"cell_ang": [[5.721, -4.045, 0.0], [5.721, 4.045, 0.0], [0.0, -2.023, 14.352]], "atoms_ang": ["Ni 0.000 1.986 0.989", "Al -1.508 0.000 1.227", "Ni 0.000 4.049 3.071", "Al -1.423 2.027 3.104", "Ni 0.000 6.081 5.134", "Al -1.414 4.042 5.139", "Ni 0.000 8.078 7.168", "Al -1.440 6.071 7.154", "Ni 0.000 10.110 9.231", "Al -1.430 8.101 9.199", "Ni 0.000 12.172 11.313", "Al -1.422 10.115 11.236", "Al -1.519 11.937 13.327", "Ni 2.860 2.023 1.047", "Al 1.508 0.000 1.227", "Ni 2.830 4.043 3.149", "Al 1.423 2.027 3.104", "Ni 2.867 6.063 5.143", "Al 1.414 4.042 5.139", "Ni 2.867 8.095 7.158", "Al 1.440 6.071 7.154", "Ni 2.830 10.116 9.153", "Al 1.430 8.101 9.199", "Ni 2.860 12.135 11.255", "Al 1.422 10.115 11.236", "Ni 2.650 14.158 13.327", "Al 1.519 11.937 13.327", "Ni 5.721 2.056 0.989", "Al 4.299 -0.002 1.066", "Ni 5.721 4.033 3.161", "Al 4.291 2.012 3.103", "Ni 5.721 6.047 5.147", "Al 4.281 4.042 5.148", "Ni 5.721 8.111 7.155", "Al 4.307 6.071 7.163", "Ni 5.721 10.125 9.141", "Al 4.297 8.086 9.198", "Ni 5.721 12.102 11.313", "Al 4.213 10.113 11.075", "Ni 5.721 14.158 13.327", "Al 4.202 12.335 13.327", "Ni 8.581 2.023 1.047", "Al 7.143 -0.002 1.066", "Ni 8.612 4.043 3.149", "Al 7.151 2.012 3.103", "Ni 8.575 6.063 5.143", "Al 7.160 4.042 5.148", "Ni 8.575 8.095 7.158", "Al 7.134 6.071 7.163", "Ni 8.612 10.116 9.153", "Al 7.144 8.086 9.198", "Ni 8.581 12.135 11.255", "Al 7.229 10.113 11.075", "Ni 8.792 14.158 13.327", "Al 7.240 12.335 13.327", "Hf 0.000 14.158 13.327"]}}, "guest_on_a_face_r2SCAN": {"face": "upper", "height_over_the_host's_outermost_atom_ang": 0.31, "neighbours_ang": "2 Ni at 2.645, 4 Al at 2.744, 2 Al at 2.865, 2 Ni at 3.152", "bader_charge_e": 0.93, "work_function_eV": {"upper_face": 4.28, "lower_face": 4.83}, "starts_on_the_coarser_mesh": [{"start": "one of the search's", "ended": "as the one given"}], "structure": {"cell_ang": [[5.721, -4.045, 0.0], [5.721, 4.045, 0.0], [0.0, 0.0, 24.6]], "atoms_ang": ["Ni 0.000 2.023 6.359", "Al -1.430 -0.001 6.173", "Ni 0.000 4.050 8.297", "Al -1.428 2.023 8.263", "Ni 0.000 6.068 10.271", "Al -1.430 4.045 10.302", "Ni 0.000 8.091 12.318", "Al -1.430 6.068 12.318", "Ni 0.000 10.113 14.391", "Al -1.425 8.099 14.349", "Ni 0.000 12.117 16.425", "Al -1.465 10.113 16.379", "Al -1.542 11.910 18.517", "Ni 2.854 2.023 6.357", "Al 1.429 -0.001 6.173", "Ni 2.860 4.045 8.297", "Al 1.428 2.023 8.263", "Ni 2.859 6.068 10.274", "Al 1.430 4.045 10.302", "Ni 2.860 8.091 12.318", "Al 1.430 6.068 12.318", "Ni 2.877 10.113 14.346", "Al 1.425 8.099 14.349", "Ni 2.860 12.136 16.354", "Al 1.464 10.113 16.379", "Ni 2.597 14.159 18.326", "Al 1.542 11.910 18.517", "Ni 5.721 2.023 6.356", "Al 4.291 0.001 6.173", "Ni 5.721 4.041 8.297", "Al 4.288 2.023 8.258", "Ni 5.721 6.068 10.282", "Al 4.291 4.045 10.302", "Ni 5.721 8.091 12.318", "Al 4.290 6.068 12.318", "Ni 5.721 10.113 14.311", "Al 4.296 8.082 14.349", "Ni 5.721 12.155 16.425", "Al 4.328 10.113 16.323", "Ni 5.721 14.159 18.283", "Al 4.179 12.362 18.517", "Ni 8.588 2.023 6.357", "Al 7.150 0.001 6.173", "Ni 8.581 4.045 8.297", "Al 7.153 2.023 8.258", "Ni 8.582 6.068 10.274", "Al 7.150 4.045 10.302", "Ni 8.581 8.091 12.318", "Al 7.151 6.068 12.318", "Ni 8.564 10.113 14.346", "Al 7.145 8.082 14.349", "Ni 8.581 12.136 16.354", "Al 7.113 10.113 16.323", "Ni 8.844 14.159 18.326", "Al 7.263 12.362 18.517", "Hf 0.000 14.159 18.826"]}}, "clean_slab_r2SCAN": {"work_function_eV": 4.87, "largest_move_from_the_crystal's_sites_ang": 0.11}, "rigid_opening_with_guests_r2SCAN": {"columns": ["opening_ang", "energy_J_per_m2", "traction_GPa"], "rows": ["0 | 0.0 | -0.72", "0.25 | 0.295 | 20.4", "0.45 | 0.769 | 25.8", "0.53 | 0.98 | 26.1", "0.65 | 1.294 | 25.5", "0.9 | 1.892 | 21.8", "1.4 | 2.709 | 11.2", "2.2 | 3.214 | 3.35", "apart | 3.453 | –"]}, "rigid_opening_clean_r2SCAN": {"columns": ["opening_ang", "energy_J_per_m2", "traction_GPa"], "rows": ["0 | 0.0 | 0.17", "0.25 | 0.322 | 21.9", "0.45 | 0.831 | 27.7", "0.52 | 1.025 | 28.0", "0.65 | 1.386 | 27.3", "0.9 | 2.027 | 23.4", "1.4 | 2.935 | 13.7", "2.2 | 3.5 | 3.41", "apart | 3.744 | –"]}, "run_times": ["r²SCAN relaxation of the crystal, in VASP (2 atoms): 230 s on 16 vCPUs (AMD EPYC).", "a search of cuts and their faces on the learned potential PET-MAD (14 atoms): 77 s on 16 vCPUs (AMD EPYC).", "r²SCAN relaxation of a slab, in VASP (14 atoms): 1,736 s on 16 vCPUs (AMD EPYC).", "r²SCAN trial of moments, in VASP (14 atoms): 523 s on 16 vCPUs (AMD EPYC).", "r²SCAN relaxation of a slab, from a shake, in VASP (14 atoms): 1,610 s on 16 vCPUs (AMD EPYC).", "a search of faces in a wider cell on the learned potential PET-MAD (56 atoms): 253 s on 16 vCPUs (Intel Xeon).", "r²SCAN relaxation of a slab, in VASP, 4 runs (56 atoms): 1,291 to 6,638 s each on 32 vCPUs (AMD EPYC).", "r²SCAN trial of moments, in VASP, 3 runs (56 atoms): 4,644 to 5,849 s each on 32 vCPUs (AMD EPYC, Intel Xeon).", "r²SCAN relaxation of a slab, from a shake, in VASP (56 atoms): 6,139 s on 32 vCPUs (AMD EPYC).", "a search of a guest's sites on the learned potential PET-MAD (56 atoms): 127 s on 16 vCPUs (AMD EPYC).", "r²SCAN single point of the closed cell, in VASP, 3 runs (56 atoms): 1,421 to 8,452 s each on 32 vCPUs (AMD EPYC).", "r²SCAN single point of a slab, in VASP, 4 runs (56 atoms): 3,327 to 13,331 s each on 32 vCPUs (AMD EPYC, Intel Xeon).", "r²SCAN single point of a partly opened cut, in VASP, 14 runs (56 atoms): 2,170 to 10,158 s each on 32 vCPUs (AMD EPYC, Intel Xeon).", "PBEsol relaxation of the crystal, in VASP (2 atoms): 21 s on 16 vCPUs (AMD EPYC).", "PBEsol single point of the closed cell, in VASP, 2 runs (56 atoms): 3,078 to 3,093 s each on 32 vCPUs (AMD EPYC, Intel Xeon).", "PBEsol single point of a slab, in VASP, 4 runs (56 atoms): 1,531 to 3,142 s each on 32 vCPUs (AMD EPYC).", "PBEsol single point of a partly opened cut, in VASP, 2 runs (56 atoms): 1,808 to 1,914 s each on 32 vCPUs (AMD EPYC).", "RPBE relaxation of the crystal, in VASP (2 atoms): 35 s on 16 vCPUs (AMD EPYC).", "RPBE single point of the closed cell, in VASP, 2 runs (56 atoms): 1,835 to 2,981 s each on 32 vCPUs (AMD EPYC, Intel Xeon).", "RPBE single point of a slab, in VASP, 4 runs (56 atoms): 2,106 to 4,172 s each on 32 vCPUs (AMD EPYC).", "RPBE single point of a partly opened cut, in VASP, 2 runs (56 atoms): 2,249 to 2,513 s each on 32 vCPUs (AMD EPYC).", "r²SCAN+rVV10 single point of the closed cell, in VASP, 2 runs (56 atoms): 1,613 to 3,624 s each on 32 vCPUs (AMD EPYC).", "r²SCAN+rVV10 single point of a slab, in VASP, 4 runs (56 atoms): 2,456 to 6,573 s each on 32 vCPUs (AMD EPYC, Intel Xeon).", "r²SCAN+rVV10 single point of a partly opened cut, in VASP, 2 runs (56 atoms): 2,231 to 2,799 s each on 32 vCPUs (AMD EPYC, Intel Xeon).", "r²SCAN relaxation of the crystal with its guest, in VASP (56 atoms): 6,791 s on 32 vCPUs (AMD EPYC)."]}